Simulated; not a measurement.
{"series": "added Br (1/4 for each (1×1) cell), on bare (100) faces of the class: metallic nitride", "what_changes": "the material, and with it the slab's cell and thickness", "about": "These values are gathered from the members' own records, and the series may have further members that aren't given here. A pair of members is compared in the methods that have both. The methods disagree on it if two put it in opposite orders, each by more than any stated margin, and it's otherwise too close to tell if one is within that margin. Signs are counted likewise. A percentage is null where the mean size is within the margin. Agreement between methods doesn't show that they're right.", "quantities": [{"quantity": "the mean energy of 1/2 Br₂(g) → Br(surface), in eV", "methods_and_checks": ["r²SCAN+rVV10, on the lowest structures that a search on learned potentials and DFT's relaxations found. A mean or a change counts from the starting surface. RPBE and rev-vdW-DF2 are single points on the r²SCAN+rVV10 structures and lattice, and of those only rev-vdW-DF2 has dispersion. The cell keeps the untreated lattice, so a modified layer can be strained. Energies have no zero-point, thermal or spin–orbit terms, and none is a barrier. These values haven't been checked against measurements."], "members": [{"member": "bare HfN(100), at 2.5 per nm²", "note": "The added atoms lie on the surface, and break none of its back bonds.", "r²SCAN+rVV10": -3.37, "RPBE": -2.71, "rev-vdW-DF2": -2.96}, {"member": "bare NbN(100), at 2.6 per nm²", "note": "The added atoms lie on the surface, and break none of its back bonds.", "r²SCAN+rVV10": -2.43, "RPBE": -1.78, "rev-vdW-DF2": -2.14}, {"member": "bare TiN(100), at 2.8 per nm²", "note": "The added atoms lie on the surface, and break none of its back bonds.", "r²SCAN+rVV10": -2.4, "RPBE": -1.78, "rev-vdW-DF2": -2.08}, {"member": "bare VN(100), at 3.0 per nm²", "note": "The added atoms lie on the surface, and break none of its back bonds. Its own record lists a doubt.", "r²SCAN+rVV10": -1.83, "RPBE": -1.04, "rev-vdW-DF2": -1.33}, {"member": "bare ZrN(100), at 2.4 per nm²", "note": "The added atoms lie on the surface, and break none of its back bonds.", "r²SCAN+rVV10": -3.11, "RPBE": -2.46, "rev-vdW-DF2": -2.73}], "agreement": {"margin": 0.03, "all methods": {"on_each_member's_sign": {"agree": 5, "disagree": 0}, "on_each_pair's_order": {"agree": 9, "disagree": 0, "too_close_to_tell": 1}}, "RPBE against r²SCAN+rVV10": {"on_each_member's_sign": {"agree": 5, "disagree": 0}, "on_each_pair's_order": {"agree": 9, "disagree": 0, "too_close_to_tell": 1}, "mean_difference": 0.674, "mean_absolute_difference_as_percent_of_the_mean_size": 25.6, "mean_absolute_difference_in_changes_between_members_as_percent_of_their_mean_size": 9.2}, "rev-vdW-DF2 against r²SCAN+rVV10": {"on_each_member's_sign": {"agree": 5, "disagree": 0}, "on_each_pair's_order": {"agree": 9, "disagree": 0, "too_close_to_tell": 1}, "mean_difference": 0.38, "mean_absolute_difference_as_percent_of_the_mean_size": 14.5, "mean_absolute_difference_in_changes_between_members_as_percent_of_their_mean_size": 13.5}}}, {"quantity": "the change of the work function, in eV", "methods_and_checks": ["r²SCAN+rVV10, on the lowest structures that a search on learned potentials and DFT's relaxations found. A mean or a change counts from the starting surface. RPBE and rev-vdW-DF2 are single points on the r²SCAN+rVV10 structures and lattice, and of those only rev-vdW-DF2 has dispersion. The cell keeps the untreated lattice, so a modified layer can be strained. Energies have no zero-point, thermal or spin–orbit terms, and none is a barrier. These values haven't been checked against measurements."], "members": [{"member": "bare HfN(100), at 2.5 per nm²", "r²SCAN+rVV10": 1.95, "RPBE": 2.04, "rev-vdW-DF2": 1.83}, {"member": "bare NbN(100), at 2.6 per nm²", "r²SCAN+rVV10": 2.14, "RPBE": 2.1, "rev-vdW-DF2": 1.9}, {"member": "bare TiN(100), at 2.8 per nm²", "r²SCAN+rVV10": 2.5, "RPBE": 2.48, "rev-vdW-DF2": 2.26}, {"member": "bare VN(100), at 3.0 per nm²", "note": "Its own record lists a doubt.", "r²SCAN+rVV10": 2.55, "RPBE": 2.04, "rev-vdW-DF2": 1.75}, {"member": "bare ZrN(100), at 2.4 per nm²", "r²SCAN+rVV10": 2.34, "RPBE": 2.39, "rev-vdW-DF2": 2.14}], "agreement": {"margin": 0.03, "all methods": {"on_each_member's_sign": {"agree": 5, "disagree": 0}, "on_each_pair's_order": {"agree": 6, "disagree": 4}}, "RPBE against r²SCAN+rVV10": {"on_each_member's_sign": {"agree": 5, "disagree": 0}, "on_each_pair's_order": {"agree": 6, "disagree": 3, "too_close_to_tell": 1}, "mean_difference": -0.086, "mean_absolute_difference_as_percent_of_the_mean_size": 6.2, "mean_absolute_difference_in_changes_between_members_as_percent_of_their_mean_size": 82.7}, "rev-vdW-DF2 against r²SCAN+rVV10": {"on_each_member's_sign": {"agree": 5, "disagree": 0}, "on_each_pair's_order": {"agree": 6, "disagree": 4}, "mean_difference": -0.32, "mean_absolute_difference_as_percent_of_the_mean_size": 13.9, "mean_absolute_difference_in_changes_between_members_as_percent_of_their_mean_size": 89.7}}}]}